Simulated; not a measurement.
{"subject": "Diffusion of C along the Σ11 (332)[1-10] symmetric tilt boundary of Mo (bcc)", "series": ["Solutes and the host's own atoms diffusing along the Σ11 (332)[1-10] symmetric tilt boundary of Mo (bcc), in which the moving element changes", "Diffusion of C along grain boundaries of Mo (bcc), in which the boundary changes", "Diffusion of C along the Σ11 (332)[1-10] symmetric tilt boundary of metals, in which the host changes"], "method": "Plane-wave PAW r²SCAN, at a cutoff of 450 eV, with no spin–orbit coupling, zero-point energy, tunnelling or entropy. The periodic cell has 152 sites and one defect, 10.3 Å from its images. Its size is fixed, as are the atoms at its second boundary, 13.0 Å away. The perfect crystal's cell has 128 sites, and meshes that are about as dense. A learned potential proposed the defect's forms and the hops between them, some of several atoms at once, within about 4.5 Å of the boundary. An optimiser of ours then relaxed on r²SCAN's forces the forms that might be lowest, and the forms and saddles of the lowest routes, aiming at 0.03 eV/Å, on 4 k-points and with a Gaussian smearing of 0.25 eV. Those runs had no spin. Hops in which atoms pass from site to site in a ring round the cell were left out. Each relaxed hop was traced from end to end, in steps that move no atom by more than about 1 Å, so a short one may have no points but its ends and its top. No frequencies were calculated. Each energy is a single point on 24 k-points, with a search for lower electronic states, extrapolated from a smearing of 0.15 eV. There the program solves a few k-points and interpolates to the rest, and the search's trials take a coarser mesh. The other methods are such single points on r²SCAN's deciding structures, on 24 k-points, scaled to their own volume of Mo: PBEsol (390 eV, lengths × 0.9932) and RPBE (390 eV, lengths × 1.008). Lengths, charges and moments are r²SCAN's. A route is a chain of hops that carries C on without end, at least partly along the named direction, and its migration barrier is its highest point over that defect's lowest form. Each activation energy counts from the lowest state in its own cell, so where the boundary binds the mover it can have a higher one than the crystal and still carry more. An activation energy adds the cost of forming that defect from the lowest state of C in the same cell, with the host's atoms taken from or given to the perfect crystal. C was made to travel only as an interstitial.", "known_errors": "In random cases without a gap, a second search, twice as hard and on another potential, changed the easiest direction's value by 0.03 eV on average (2% of the mean value), and by over 0.1 eV in 4 of 32, and the other direction's by 0.02 eV on average (1% of the mean value), and by over 0.1 eV in 3 of 32. In tests, mostly of metals' grain boundaries, a new search in a cell of about twice the area changed the easiest direction's value by 0.15 eV on average (8% of the mean value), and by over 0.1 eV in 7 of 12, and the other direction's by 0.13 eV on average (6% of the mean value), and by over 0.1 eV in 3 of 11. One ordered boundary or interface at 0 K isn't a real one, which is more disordered and has many routes.", "lab_check": "This sort missed its lab check, of activation energies in metals. Differences between guests in one metal were off by 0.41 eV, or 148% of their measured size. Differences between metals' self-diffusion were off by 0.50 eV, or 54% of their measured size. Most guests' measurements are of the triple product, which includes segregation, and were compared with the route's top over the guest in the perfect crystal. The median of three of our higher-energy boundaries stood for a polycrystal. Each was taken in its easiest direction, though a real polycrystal needs the harder ones too.", "clean_boundary": {"method": "r²SCAN", "crystal": "bcc", "sigma": 11, "disorientation_deg": 50.48, "energy_J_m2": 1.934, "excess_volume_A": 0.22, "work_of_separation_J_m2": 4.58, "roomiest_hole_radius_A": 2.0, "roomiest_hole_radius_in_the_bulk_A": 1.76, "repeat_in_coincidence_cells": 1, "found_by": "A search of 5,443 trials on interatomic potentials, ranked by the learned PET-MAD, varied the grains' slide, the boundary's number of atoms and its repeat, at the crystal's composition. r²SCAN relaxed the lowest candidates, and this is the lowest of those that ended soundly, or the simplest that ties with it. Another form lies within 3% of its energy."}, "in_the_perfect_crystal": [{"defect": "C on a site", "searched": {"PET-MAD": {"starts": 5, "forms": 1}, "r²SCAN": {"forms": 1}}, "forms": [{"form": "A", "C": {"neighbours_A": {"Mo": [2.12, 2.12, 2.12, 2.12, 2.12]}, "next_atom_beyond_those_A": 3.42, "Voronoi_volume_A3": 13.0, "from_the_nearest_Mo_site_A": 1.31, "Bader_charge_e": -1.35}, "over_the_lowest_form_eV": {"r²SCAN": 0.0}}], "lowest_form_over_the_lowest_state_of_C_here_eV": {"r²SCAN": 1.39, "PBEsol": 1.29, "RPBE": 1.24}}, {"defect": "C as an interstitial", "searched": {"PET-MAD": {"starts": 18, "forms": 1, "paths": 9}, "r²SCAN": {"forms": 1, "paths": 1}}, "forms": [{"form": "A", "C": {"neighbours_A": {"Mo": [1.94, 1.94, 2.18, 2.18, 2.18, 2.18]}, "next_atom_beyond_those_A": 3.54, "Voronoi_volume_A3": 9.2, "Bader_charge_e": -1.55}, "over_the_lowest_form_eV": {"r²SCAN": 0.0}}], "lowest_form_over_the_lowest_state_of_C_here_eV": {"r²SCAN": 0.0, "PBEsol": 0.0, "RPBE": 0.0}, "main_hops": [{"hop": 1, "between_forms": ["A", "A"], "atoms_that_move_A": [["C", 1.58]], "C_at_the_top": {"neighbours_A": {"Mo": [1.98, 1.99, 1.99, 1.99]}, "next_atom_beyond_those_A": 2.82, "Voronoi_volume_A3": 10.2, "Bader_charge_e": -1.39}, "top_over_its_two_ends_eV": {"r²SCAN": [1.32, 1.32]}, "top_over_the_lowest_form_eV": {"r²SCAN": 1.32}}], "lowest_route_in_any_direction": {"hops_in_a_repeat": 2, "repeat_A": 3.15, "highest_hop": 1, "migration_barrier_eV": {"r²SCAN": 1.32, "PBEsol": 1.33, "RPBE": 1.24}}}], "at_the_boundary": [{"defect": "C on a site", "searched": {"PET-MAD": {"starts": 23, "forms": 8}, "r²SCAN": {"forms": 3}}, "forms": [{"form": "A", "C": {"height_A": 2.11, "neighbours_A": {"Mo": [2.1, 2.11, 2.2, 2.26, 2.28, 2.28]}, "next_atom_beyond_those_A": 3.36, "Voronoi_volume_A3": 11.7, "from_the_nearest_Mo_site_A": 0.92, "Bader_charge_e": -1.44}, "over_the_lowest_form_eV": {"r²SCAN": 0.0}}]}, {"defect": "C as an interstitial", "searched": {"PET-MAD": {"starts": 76, "forms": 49, "paths": 696}, "r²SCAN": {"forms": 11, "paths": 7, "further_tops_looked_at": 17}}, "forms": [{"form": "A", "C": {"height_A": 0.68, "neighbours_A": {"Mo": [2.07, 2.1, 2.11, 2.13, 2.16, 2.16]}, "next_atom_beyond_those_A": 3.41, "Voronoi_volume_A3": 9.9, "Bader_charge_e": -1.53}, "over_the_lowest_form_eV": {"r²SCAN": 0.0}}, {"form": "B", "C": {"height_A": 2.03, "neighbours_A": {"Mo": [2.06, 2.09, 2.12, 2.13, 2.14, 2.17]}, "next_atom_beyond_those_A": 3.42, "Voronoi_volume_A3": 9.9, "Bader_charge_e": -1.54}, "over_the_lowest_form_eV": {"r²SCAN": 0.25}}, {"form": "C", "C": {"height_A": 2.01, "neighbours_A": {"Mo": [2.06, 2.09, 2.12, 2.13, 2.15, 2.18]}, "next_atom_beyond_those_A": 3.41, "Voronoi_volume_A3": 10.0, "Bader_charge_e": -1.53}, "over_the_lowest_form_eV": {"r²SCAN": 0.29}}, {"form": "D", "C": {"height_A": 0.64, "neighbours_A": {"Mo": [2.02, 2.05, 2.06, 2.08, 2.08]}, "next_atom_beyond_those_A": 3.42, "Voronoi_volume_A3": 11.0, "Bader_charge_e": -1.39}, "over_the_lowest_form_eV": {"r²SCAN": 0.36}}, {"form": "E", "C": {"height_A": 1.12, "neighbours_A": {"Mo": [1.94, 1.98, 2.11, 2.16, 2.21, 2.21]}, "next_atom_beyond_those_A": 3.32, "Voronoi_volume_A3": 9.4, "Bader_charge_e": -1.55}, "over_the_lowest_form_eV": {"r²SCAN": 1.65}}], "lowest_form_over_the_lowest_state_of_C_here_eV": {"r²SCAN": 0.0, "PBEsol": 0.0, "RPBE": 0.0}, "main_hops": [{"hop": 1, "between_forms": ["C", "B"], "atoms_that_move_A": [["Mo", 0.43]], "Mo_at_the_top": {"height_A": 0.88, "neighbours_A": {"Mo": [2.63, 2.65, 2.81, 2.83, 2.86, 2.96, 2.99, 3.0, 3.13, 3.26, 3.29, 3.29]}, "next_atom_beyond_those_A": 3.37, "Voronoi_volume_A3": 18.0, "Bader_charge_e": 0.09}, "top": "Its higher end, as no barrier was found between the two.", "top_over_its_two_ends_eV": {"r²SCAN": [0.0, 0.03]}, "top_over_the_lowest_form_eV": {"r²SCAN": 0.29}}, {"hop": 2, "between_forms": ["A", "D"], "atoms_that_move_A": [["C", 1.87]], "C_at_the_top": {"height_A": 0.71, "neighbours_A": {"Mo": [1.97, 1.97]}, "next_atom_beyond_those_A": 2.29, "Voronoi_volume_A3": 11.2, "Bader_charge_e": -1.35}, "top_over_its_two_ends_eV": {"r²SCAN": [1.06, 0.7]}, "top_over_the_lowest_form_eV": {"r²SCAN": 1.06}}, {"hop": 3, "between_forms": ["C", "B"], "atoms_that_move_A": [["C", 1.78]], "C_at_the_top": {"height_A": 2.03, "neighbours_A": {"Mo": [2.01, 2.05, 2.14]}, "next_atom_beyond_those_A": 2.63, "Voronoi_volume_A3": 11.4, "Bader_charge_e": -1.34}, "top_over_its_two_ends_eV": {"r²SCAN": [0.85, 0.88]}, "top_over_the_lowest_form_eV": {"r²SCAN": 1.14}}, {"hop": 4, "between_forms": ["A", "D"], "atoms_that_move_A": [["C", 1.86]], "C_at_the_top": {"height_A": 0.07, "neighbours_A": {"Mo": [1.97, 1.98, 2.22, 2.24]}, "next_atom_beyond_those_A": 2.69, "Voronoi_volume_A3": 11.6, "Bader_charge_e": -1.35}, "top_over_its_two_ends_eV": {"r²SCAN": [1.19, 0.83]}, "top_over_the_lowest_form_eV": {"r²SCAN": 1.19}}, {"hop": 5, "between_forms": ["C", "E"], "atoms_that_move_A": [["C", 1.67]], "C_at_the_top": {"height_A": 1.34, "neighbours_A": {"Mo": [1.97, 2.0, 2.06, 2.12, 2.36]}, "next_atom_beyond_those_A": 2.86, "Voronoi_volume_A3": 10.7, "Bader_charge_e": -1.42}, "top_over_its_two_ends_eV": {"r²SCAN": [1.87, 0.5]}, "top_over_the_lowest_form_eV": {"r²SCAN": 2.16}}], "lowest_route_along_[1-10]": {"hops_in_a_repeat": 5, "repeat_A": {"[1-10]": 4.46, "[11-3]": 0.0}, "highest_hop": 5, "migration_barrier_eV": {"r²SCAN": 2.16, "PBEsol": 2.25, "RPBE": 2.03}}, "lowest_route_along_[11-3]": {"hops_in_a_repeat": 4, "repeat_A": {"[1-10]": 0.0, "[11-3]": 5.22}, "highest_hop": 4, "migration_barrier_eV": {"r²SCAN": 1.19, "PBEsol": 1.27, "RPBE": 1.18}}}], "result": {"in the perfect crystal": {"carried_in_r²SCAN_by": "C as an interstitial", "activation_energy_eV": {"r²SCAN": 1.32, "PBEsol": 1.33, "RPBE": 1.24}}, "along [1-10]": {"carried_in_r²SCAN_by": "C as an interstitial", "activation_energy_eV": {"r²SCAN": 2.16, "PBEsol": 2.25, "RPBE": 2.03}}, "along [11-3]": {"carried_in_r²SCAN_by": "C as an interstitial", "activation_energy_eV": {"r²SCAN": 1.19, "PBEsol": 1.27, "RPBE": 1.18}}, "segregation_energy_eV_negative_if_bound": {"r²SCAN": -2.14, "PBEsol": -2.15, "RPBE": -1.98}, "easiest_top_over_the_lowest_state_in_the_perfect_crystal_eV": {"r²SCAN": -0.95, "PBEsol": -0.88, "RPBE": -0.8}, "easiest_direction_less_the_perfect_crystal_eV": {"r²SCAN": -0.13, "PBEsol": -0.06, "RPBE": -0.06}, "agreement": "The methods agree on the sign. In r²SCAN, PBEsol and RPBE the activation energy is lower along the boundary. They span 0.07 eV, or 54% of the largest.", "with_the_segregation_energy_counted": {"about": "That difference plus the segregation energy is the change in the activation energy of the flux of C, while it's dilute and in equilibrium with the perfect crystal. A strongly bound one soon fills its sites, and then gains less.", "easiest_direction_less_the_perfect_crystal_eV": {"r²SCAN": -2.27, "PBEsol": -2.22, "RPBE": -2.04}, "agreement": "The methods agree on the sign. In r²SCAN, PBEsol and RPBE that flux has a lower activation energy along the boundary. They span 0.23 eV, or 10% of the largest."}, "log10_rates": {"about": "The common logarithm of (kT/h) exp(−E/kT), per second, with that activation energy as E. The prefactor is assumed, and entropies and correlation are left out, so it may be off by a few powers of ten.", "at_100_C": {"easiest direction": {"r²SCAN": -3.2, "PBEsol": -4.3, "RPBE": -3.0, "spread": 1.3}, "perfect crystal": {"r²SCAN": -4.9, "PBEsol": -5.1, "RPBE": -3.9, "spread": 1.2}}, "at_400_C": {"easiest direction": {"r²SCAN": 4.2, "PBEsol": 3.6, "RPBE": 4.3, "spread": 0.7}, "perfect crystal": {"r²SCAN": 3.3, "PBEsol": 3.2, "RPBE": 3.9, "spread": 0.7}}}}, "structures": {"of": "C as an interstitial, at the boundary, relaxed in r²SCAN", "cell_A": [[8.9117, 5.225, 0.0], [-8.9117, 5.225, 0.0], [0.0, 0.0, 25.9668]], "boundary_at_z_A": 12.98, "symbols": "Mo Mo Mo Mo Mo Mo Mo Mo Mo Mo Mo Mo Mo Mo Mo Mo Mo Mo Mo Mo Mo Mo Mo Mo Mo Mo Mo Mo Mo Mo Mo Mo Mo Mo Mo Mo Mo Mo Mo Mo Mo Mo Mo Mo Mo Mo Mo Mo Mo Mo Mo Mo Mo Mo Mo Mo Mo Mo Mo Mo Mo Mo Mo Mo Mo Mo Mo Mo Mo Mo Mo Mo Mo Mo Mo Mo Mo Mo Mo Mo Mo Mo Mo Mo Mo Mo Mo Mo Mo Mo Mo Mo Mo Mo Mo Mo Mo Mo Mo Mo Mo Mo Mo Mo Mo Mo Mo Mo Mo Mo Mo Mo Mo Mo Mo Mo Mo Mo Mo Mo Mo Mo Mo Mo Mo Mo Mo Mo Mo Mo Mo Mo Mo Mo Mo Mo Mo Mo Mo Mo Mo Mo Mo Mo Mo Mo Mo Mo Mo Mo Mo Mo C", "lowest_form_A": [[-4.46, 6.32, 0.65], [-2.23, 10.14, 0.96], [-4.46, 8.68, 1.87], [-4.46, 6.07, 24.1], [-2.23, 7.52, 25.01], [-4.46, 8.94, 25.31], [0.0, 1.1, 0.65], [2.23, 4.91, 0.96], [0.0, 3.46, 1.87], [0.0, 0.85, 24.1], [2.23, 2.3, 25.01], [0.0, 3.71, 25.31], [0.0, 6.32, 0.65], [2.23, 10.14, 0.96], [0.0, 8.68, 1.87], [0.0, 6.07, 24.1], [2.23, 7.52, 25.01], [0.0, 8.94, 25.31], [4.46, 6.32, 0.65], [6.68, 10.14, 0.96], [4.46, 8.68, 1.87], [4.46, 6.07, 24.1], [6.68, 7.52, 25.01], [4.46, 8.94, 25.31], [-2.23, 7.26, 2.45], [-4.46, 5.81, 3.14], [-2.23, 9.63, 3.78], [-4.46, 8.2, 4.49], [-2.23, 6.78, 5.13], [-4.46, 5.35, 5.81], [-2.23, 9.15, 6.48], [-4.46, 7.72, 7.15], [-2.24, 6.29, 7.83], [-4.46, 10.1, 8.48], [-2.24, 8.67, 9.17], [-4.48, 7.26, 9.81], [-2.23, 5.81, 10.5], [-4.5, 9.62, 11.1], [-2.28, 8.18, 11.92], [-4.49, 6.75, 12.32], [-4.44, 9.36, 13.64], [-2.23, 5.63, 13.96], [-4.5, 6.98, 14.86], [-2.22, 8.39, 15.4], [-4.45, 9.86, 16.14], [-2.22, 6.04, 16.78], [-4.45, 7.48, 17.48], [-2.23, 8.9, 18.14], [-4.44, 10.32, 18.82], [-2.23, 6.53, 19.49], [-4.45, 7.95, 20.16], [-2.22, 9.38, 20.83], [-4.46, 5.58, 21.48], [-2.22, 7.01, 22.19], [-4.45, 8.42, 22.82], [-2.23, 9.87, 23.52], [2.22, 2.03, 2.45], [-0.0, 0.59, 3.14], [2.22, 4.41, 3.78], [-0.01, 2.98, 4.49], [2.22, 1.55, 5.13], [-0.01, 0.12, 5.81], [2.22, 3.92, 6.48], [-0.01, 2.5, 7.15], [2.22, 1.07, 7.83], [-0.01, 4.87, 8.48], [2.22, 3.44, 9.18], [-0.01, 2.03, 9.82], [2.22, 0.59, 10.51], [-0.01, 4.37, 11.1], [2.2, 2.93, 12.01], [-0.01, 1.52, 12.33], [-0.0, 4.13, 13.64], [2.22, 0.31, 13.94], [-0.0, 1.75, 14.84], [2.23, 3.19, 15.44], [0.01, 4.6, 16.16], [2.23, 0.82, 16.78], [0.0, 2.24, 17.48], [2.24, 3.67, 18.14], [0.01, 5.1, 18.82], [2.23, 1.3, 19.48], [0.0, 2.73, 20.16], [2.23, 4.16, 20.83], [0.0, 0.36, 21.48], [2.23, 1.79, 22.19], [0.0, 3.2, 22.82], [2.23, 4.64, 23.52], [2.23, 7.26, 2.45], [-0.0, 5.81, 3.14], [2.22, 9.63, 3.78], [-0.0, 8.2, 4.49], [2.22, 6.78, 5.13], [-0.01, 5.35, 5.81], [2.22, 9.15, 6.48], [-0.0, 7.72, 7.15], [2.22, 6.29, 7.83], [-0.01, 10.1, 8.48], [2.22, 8.66, 9.18], [-0.01, 7.26, 9.81], [2.22, 5.81, 10.51], [0.01, 9.62, 11.1], [2.23, 8.17, 11.99], [0.05, 6.71, 12.32], [-0.07, 9.33, 13.64], [2.25, 5.51, 13.93], [0.16, 6.91, 14.96], [2.24, 8.43, 15.44], [0.01, 9.86, 16.14], [2.26, 6.03, 16.82], [0.01, 7.48, 17.51], [2.24, 8.9, 18.13], [0.0, 10.33, 18.81], [2.24, 6.53, 19.49], [0.01, 7.95, 20.16], [2.23, 9.38, 20.83], [0.0, 5.58, 21.48], [2.23, 7.01, 22.19], [0.0, 8.42, 22.82], [2.23, 9.87, 23.52], [6.68, 7.26, 2.45], [4.45, 5.81, 3.14], [6.68, 9.63, 3.78], [4.45, 8.2, 4.49], [6.68, 6.78, 5.13], [4.45, 5.35, 5.81], [6.68, 9.15, 6.48], [4.45, 7.72, 7.15], [6.68, 6.3, 7.83], [4.45, 10.1, 8.48], [6.68, 8.66, 9.18], [4.45, 7.26, 9.83], [6.67, 5.81, 10.52], [4.46, 9.62, 11.1], [6.68, 8.17, 12.04], [4.44, 6.76, 12.33], [4.45, 9.36, 13.62], [6.66, 5.63, 13.97], [4.46, 7.0, 14.86], [6.68, 8.41, 15.44], [4.47, 9.86, 16.13], [6.69, 6.04, 16.78], [4.46, 7.48, 17.48], [6.69, 8.89, 18.14], [4.46, 10.33, 18.81], [6.69, 6.53, 19.48], [4.46, 7.95, 20.16], [6.69, 9.38, 20.83], [4.46, 5.58, 21.48], [6.69, 7.01, 22.19], [4.46, 8.42, 22.82], [6.68, 9.87, 23.52], [-1.34, 7.58, 13.67]], "top_of_the_easiest_route_A": [[-4.46, 6.32, 0.65], [-2.23, 10.14, 0.96], [-4.46, 8.68, 1.87], [-4.46, 6.07, 24.1], [-2.23, 7.52, 25.01], [-4.46, 8.94, 25.31], [0.0, 1.1, 0.65], [2.23, 4.91, 0.96], [0.0, 3.46, 1.87], [0.0, 0.85, 24.1], [2.23, 2.3, 25.01], [0.0, 3.71, 25.31], [0.0, 6.32, 0.65], [2.23, 10.14, 0.96], [0.0, 8.68, 1.87], [0.0, 6.07, 24.1], [2.23, 7.52, 25.01], [0.0, 8.94, 25.31], [4.46, 6.32, 0.65], [6.68, 10.14, 0.96], [4.46, 8.68, 1.87], [4.46, 6.07, 24.1], [6.68, 7.52, 25.01], [4.46, 8.94, 25.31], [-2.23, 7.26, 2.45], [-4.46, 5.82, 3.14], [-2.23, 9.65, 3.78], [-4.46, 8.22, 4.48], [-2.22, 6.8, 5.13], [-4.45, 5.38, 5.81], [-2.22, 9.18, 6.47], [-4.46, 7.76, 7.15], [-2.22, 6.33, 7.83], [-4.46, 10.15, 8.48], [-2.22, 8.73, 9.12], [-4.45, 7.31, 9.82], [-2.22, 5.86, 10.47], [-4.5, 9.69, 11.1], [-2.22, 8.51, 11.73], [-4.31, 6.77, 12.35], [-4.46, 9.33, 13.63], [-2.23, 5.38, 14.11], [-4.5, 6.94, 14.9], [-2.23, 8.35, 15.4], [-4.46, 9.82, 16.14], [-2.23, 5.98, 16.8], [-4.46, 7.44, 17.48], [-2.23, 8.85, 18.12], [-4.46, 10.29, 18.81], [-2.23, 6.5, 19.49], [-4.46, 7.93, 20.16], [-2.23, 9.36, 20.83], [-4.46, 5.56, 21.48], [-2.23, 7.0, 22.19], [-4.46, 8.41, 22.82], [-2.23, 9.86, 23.52], [2.23, 2.04, 2.45], [0.0, 0.6, 3.14], [2.23, 4.42, 3.78], [0.0, 2.99, 4.49], [2.23, 1.58, 5.13], [0.01, 0.15, 5.81], [2.23, 3.96, 6.48], [0.01, 2.53, 7.15], [2.24, 1.11, 7.83], [0.01, 4.91, 8.48], [2.23, 3.48, 9.19], [0.02, 2.08, 9.82], [2.27, 0.64, 10.54], [0.02, 4.43, 11.12], [2.25, 2.94, 12.01], [0.01, 1.56, 12.34], [0.02, 4.08, 13.66], [2.21, 0.27, 13.91], [0.0, 1.71, 14.88], [2.23, 3.15, 15.45], [0.01, 4.58, 16.16], [2.22, 0.78, 16.78], [0.01, 2.21, 17.5], [2.23, 3.64, 18.14], [-0.0, 5.07, 18.82], [2.23, 1.27, 19.49], [-0.0, 2.7, 20.16], [2.23, 4.14, 20.83], [-0.0, 0.34, 21.48], [2.23, 1.77, 22.19], [-0.0, 3.19, 22.82], [2.23, 4.63, 23.52], [2.23, 7.26, 2.45], [0.0, 5.82, 3.14], [2.23, 9.65, 3.78], [0.0, 8.22, 4.48], [2.23, 6.8, 5.13], [0.0, 5.38, 5.81], [2.23, 9.18, 6.48], [0.01, 7.76, 7.15], [2.23, 6.33, 7.83], [0.02, 10.15, 8.48], [2.24, 8.71, 9.19], [0.01, 7.31, 9.82], [2.2, 5.86, 10.54], [0.06, 9.69, 11.11], [2.22, 8.16, 12.01], [-0.12, 6.76, 12.34], [-0.0, 9.33, 13.63], [2.24, 5.5, 13.91], [0.03, 6.94, 14.9], [2.22, 8.38, 15.44], [-0.01, 9.82, 16.14], [2.22, 6.0, 16.78], [-0.01, 7.44, 17.48], [2.22, 8.86, 18.14], [-0.01, 10.29, 18.81], [2.22, 6.5, 19.49], [-0.0, 7.93, 20.16], [2.22, 9.36, 20.83], [-0.0, 5.56, 21.48], [2.23, 7.0, 22.19], [-0.0, 8.41, 22.82], [2.23, 9.86, 23.52], [6.68, 7.27, 2.45], [4.46, 5.82, 3.14], [6.68, 9.65, 3.78], [4.46, 8.22, 4.49], [6.69, 6.8, 5.13], [4.45, 5.38, 5.81], [6.69, 9.18, 6.48], [4.46, 7.76, 7.15], [6.69, 6.35, 7.81], [4.46, 10.14, 8.48], [6.69, 8.71, 9.18], [4.45, 7.31, 9.82], [6.69, 5.93, 10.5], [4.46, 9.66, 11.12], [6.69, 8.21, 12.0], [4.46, 6.79, 12.34], [4.43, 9.3, 13.65], [6.68, 5.52, 13.94], [4.44, 6.93, 14.88], [6.68, 8.29, 15.5], [4.44, 9.8, 16.16], [6.68, 5.99, 16.78], [4.44, 7.43, 17.5], [6.68, 8.85, 18.14], [4.45, 10.29, 18.82], [6.68, 6.49, 19.49], [4.45, 7.93, 20.16], [6.68, 9.36, 20.84], [4.45, 5.56, 21.48], [6.68, 7.0, 22.19], [4.45, 8.41, 22.82], [6.68, 9.86, 23.52], [-2.2, 7.04, 13.06]]}, "run_times": ["search for forms and paths on the learned potential PET-MAD, 13 runs (128 to 153 atoms): 2 to 1,715 s each on 8 vCPUs (AMD EPYC, Intel Xeon).", "search for forms and paths on the learned potential PET-MAD (153 atoms): 6,556 s on 16 vCPUs (AMD EPYC).", "r²SCAN relaxations of forms, paths and saddles in the DFT code, 46 runs (128 to 153 atoms): 43 to 8,110 s each on 8 vCPUs (AMD EPYC, AMD EPYC 9755, Intel Xeon).", "r²SCAN single point, with a search for lower electronic states, in the DFT code, 2 runs (128 to 152 atoms): 265 to 969 s each on 16 vCPUs (AMD EPYC).", "PBEsol stresses of the perfect crystal, for its lattice, in the DFT code (1 atoms): 5 s on 16 vCPUs (AMD EPYC).", "PBEsol single point, with a search for lower electronic states, in the DFT code (152 atoms): 965 s on 16 vCPUs (Intel Xeon).", "RPBE stresses of the perfect crystal, for its lattice, in the DFT code (1 atoms): 4 s on 16 vCPUs (AMD EPYC).", "RPBE single point, with a search for lower electronic states, in the DFT code (152 atoms): 1,254 s on 16 vCPUs (Intel Xeon).", "r²SCAN single point, with a search for lower electronic states, in the DFT code, 12 runs (128 to 153 atoms): 32 to 41 s each on one H100.", "PBEsol single point, with a search for lower electronic states, in the DFT code, 7 runs (128 to 153 atoms): 24 to 36 s each on one H100.", "RPBE single point, with a search for lower electronic states, in the DFT code, 7 runs (128 to 153 atoms): 18 to 33 s each on one H100.", "r²SCAN single point, with a search for lower electronic states, in the DFT code (152 atoms): 46 s on one H200.", "PBEsol single point, with a search for lower electronic states, in the DFT code (128 atoms): 24 s on one H200.", "RPBE single point, with a search for lower electronic states, in the DFT code (128 atoms): 18 s on one H200."]}